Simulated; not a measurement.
{"formula": "Mg2Rh3Sb2", "space_group": "R3m", "property": "Bader charges", "method": {"name": "r²SCAN, with Bader's analysis of the density", "program": "our DFT code", "known_error": "In our tests on over 100 crystals, our DFT code's and VASP's mean charges of an element differed by 0.01 e in the median, and by about 0.3 e at most, in perchlorates, where our DFT code's match a calculation with all the electrons."}, "notes": ["Sites are numbered by element in the order of the structure's list, and are given only where an element's atoms differ by 0.05 e or more.", "A Bader charge is not an oxidation state: in a salt it's usually smaller, and in an alloy it also counts how the atoms share the space.", "Our own script averages the atoms' charges, and gives any maximum of the density on a bond between two like atoms of a non-metal or metalloid to those atoms.", "Electrons between the atoms, as in an electride, count as an atom's unless the density has a maximum there.", "The values leave out spin–orbit coupling."], "structure": {"cell": {"a": 4.418, "c": 21.515}, "sites": [["Mg", "3a", 0, 0, 0], ["Mg", "3a", 0, 0, 0.4872], ["Rh", "3a", 0, 0, 0.1246], ["Rh", "3a", 0, 0, 0.6145], ["Rh", "3a", 0, 0, 0.8711], ["Sb", "3a", 0, 0, 0.2481], ["Sb", "3a", 0, 0, 0.7419]], "relaxed_in": "r²SCAN", "starting_structure": "a guess, made by putting other elements into another crystal's structure, and relaxing or resizing it with learned potentials"}, "values": {"mean_charges_e": {"Mg": 1.62, "Rh": -1.08, "Sb": 0.0}, "charges_of_unlike_sites_e": {"Rh1": -1.29, "Rh2": -1.14, "Rh3": -0.81, "Sb1": 0.26, "Sb2": -0.26}, "mean_basin_volumes_Å3": {"Mg": 5.6, "Rh": 21.1, "Sb": 23.4}}, "ground_state": {"method": "r²SCAN", "program": "our DFT code", "energy_above_hull_meV_per_atom": 0, "magnetic_order": "none"}, "run_times": {"this_property": ["Our DFT code, r²SCAN single point with Bader charges (7 atoms, 864 k-points): 27 s on 4 vCPUs (AMD EPYC)."]}}